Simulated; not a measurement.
{"property": "binding of a point defect to a dislocation", "host": "Ta", "host_structure": "bcc", "dislocation": "1/2⟨111⟩ screw dislocation", "burgers_vector": "1/2⟨111⟩, 2.84 Å long", "line": "⟨111⟩", "defect": "Ge in place of Ta", "series": ["Substitutes for Ta, and its vacancy, at the 1/2⟨111⟩ screw dislocation in Ta, by defect", "Ge in place of Ta at the dislocations of Ta, by dislocation", "Substitutional Ge at the 1/2⟨111⟩ screw dislocation in bcc elements, by host"], "definition": "The defect's energy in the perfect crystal less that at its best place found at the core, each over the same cell without it, so that a positive value means attraction. The defect is defined by the atoms added and removed, and may take any shape.", "cell": "A periodic cell of 405 atoms, 8.5 Å long along the line, has two straight dislocations of opposite sign. Each lies 20 Å from the nearest other, and the cell was strained to cancel its mean normal stresses across the line, which leaves shear stresses of up to 0.2 GPa. One dislocation takes the defect.", "method": "Plane-wave PAW DFT in our DFT code, at 0 K, with no vibrations or spin–orbit coupling. Every run has a cutoff of 330 eV (the middle of its fade, and below the program's default for many elements), with our DFT code's larger frozen core for Ta, and Gaussian smearing of 0.25 eV. PBEsol relaxed the structures, at its own lattice. The values in r²SCAN and RPBE are single points on those, scaled to each one's own volume. Each supercell's energy follows our DFT code's search for lower electronic states, magnetic ones included. The reference is a perfect supercell of 216 atoms with the same length along the line. Forces are under 0.02 eV/Å, with the atoms over 11 Å across the line from the defect held, on a 1×1×2 k-mesh that is shifted by a quarter step. Half-shifted meshes of 2×2×7 and 3×3×7 in the two cells, run from the same moments with no new search, change PBEsol's binding by -0.03 eV, which is added to each method's value. They also decide between places within 0.08 eV.", "search": "At the core the learned potential PET-MAD made 29 relaxations, from unlike sites and from random leaps. DFT relaxed 5 structures: the lowest of those and some sites picked for their strain or bonding. The perfect crystal was searched likewise, with 1 in DFT.", "known_errors": "This kind of calculation narrowly missed its check against measurements. r²SCAN gave 9 of 13 bindings within a factor of 1.5 (median error 18%), while H in Al, N in Fe, O in Ta and Ag in Al were 36 to 70% too weak. Differences between like cases had 13 of 16 signs right, but a median error of 53%, where 50% was allowed. That covers only the hosts Al, Fe, Ni, Cu, Ag, Ta and W. In a test with embedded-atom potentials, this cell bound a vacancy 1% more strongly in W and 7% more strongly in Fe than a cell over twice as wide. In 5 DFT repeats, a line at least half as long again changed the binding by 0.015 eV (3%) on average. In 11 random cases, a search twice as wide and from another seed changed none by over 0.03 eV (3%). On nine bindings in Al, Cu, Mo and W, eight of them in smaller cells, r²SCAN in VASP differed by 0.012 eV (2%) on average, and by at most 0.035 eV (9%). On 27 in Al, Nb and Ta it differed by 0.029 eV (4%) on average, and most for Fe, whose moments differed too: by 0.12 eV (14%) in Ta, and by 0.23 eV in Nb, where our DFT code found no binding. In 58 tests of r²SCAN, PBEsol and RPBE on small cells, these settings gave forces within 0.5% of those at 600 eV with the default cores.", "binding_energy_eV": {"PBEsol": 0.44, "r²SCAN": 0.46, "RPBE": 0.44}, "agreement": "All find attraction. They span 0.02 eV, or 4% of their mean size.", "by_place": {"about": "PBEsol's binding at each unlike place that it relaxed, on the relaxations' mesh, plus the finer meshes' change of the best place's binding. So the other rows can be 0.1 eV off.", "columns": ["x from the core's middle (Å)", "y", "the clean site's volume (% over the crystal's)", "nearest atoms", "binding (eV)"], "rows": [[2.6, 1.5, 0.6, "12 Ta at 2.73–3.24 Å", 0.44], [-0.4, 1.5, 2.5, "12 Ta at 2.72–3.26 Å", 0.36], [-1.6, -1.1, 2.4, "12 Ta at 2.72–3.26 Å", 0.3], [-1.5, -5.7, -0.3, "13 Ta at 2.77–3.40 Å", 0.0], [-9.5, -10.2, 0.1, "14 Ta at 2.83–3.33 Å", -0.03, "between the dislocations"]]}, "structures_in_PBEsol": {"about": "Of the main states. Atoms are given in Å from the guest, with z along the line, and at the core y normal to {110}. The crystal's nearest neighbours are 2.84 Å apart. A Löwdin charge depends on its basis, and suits only a comparison of the two places.", "clean_core": {"atoms_unlike_the_crystal's_by_common_neighbour_analysis_in_2.84_ang_of_line": {"other": 3}}, "at_the_core": {"ang_from_the_core's_middle": 3.1, "clean_site's_Voronoi_volume_percent_over_the_crystal's": 0.6, "nearest_atoms": "12 Ta at 2.73–3.24 Å", "ang_off_its_site": 0.13, "host_atoms_that_moved_over_0.3_bonds": 0, "Lowdin_charge_e": -0.44, "moment_added_to_the_cell_muB": 0.0, "atoms": ["Ge 0.00 0.00 0.00", "Ta 2.59 -0.07 0.86", "Ta 1.24 2.28 -0.85", "Ta -0.16 -0.12 -2.78", "Ta -0.18 -0.07 2.78", "Ta -2.79 -0.06 -0.33", "Ta -1.46 -2.38 0.35", "Ta 1.13 -2.40 -1.33", "Ta -1.51 2.19 1.34", "Ta 1.15 -2.36 1.52", "Ta -1.47 2.18 -1.52", "Ta 2.53 -0.09 -2.00", "Ta 1.20 2.24 2.01", "Ta -1.58 -2.53 -2.52", "Ta -2.98 -0.09 2.54"]}, "in_the_perfect_crystal": {"nearest_atoms": "14 Ta at 2.83–3.29 Å", "ang_off_its_site": 0.0, "host_atoms_that_moved_over_0.3_bonds": 0, "Lowdin_charge_e": -0.45, "moment_added_to_the_cell_muB": 0.0, "atoms": ["Ge 0.00 0.00 0.00", "Ta 0.00 0.00 2.83", "Ta 0.00 0.00 -2.83", "Ta 1.35 -2.32 -0.95", "Ta -1.34 2.32 0.95", "Ta -2.68 0.01 -0.95", "Ta 2.69 0.00 0.95", "Ta -1.35 -2.32 0.96", "Ta 1.35 2.33 -0.96", "Ta -1.34 -2.32 -1.89", "Ta 1.34 2.32 1.89", "Ta 1.34 -2.32 1.90", "Ta -1.33 2.32 -1.90", "Ta -2.68 0.00 1.90", "Ta 2.68 0.00 -1.90"]}}, "run_times": ["PBEsol relaxation of the host alone in the dipole's cell, with a search for lower electronic states, in our DFT code (405 atoms): 93 s on one H100.", "a search of a defect's sites and shapes, with the learned potential PET-MAD, 2 runs (216 to 405 atoms): 76 to 85 s each on 16 vCPUs (AMD EPYC, Intel Xeon).", "PBEsol relaxation of the defect in the dipole's cell, with a search for lower electronic states, in our DFT code, 5 runs (405 atoms): 78 to 96 s each on one H100.", "PBEsol single point of the host alone in the dipole's cell, on a finer mesh, in our DFT code (405 atoms): 29 s on one H200.", "PBEsol single point of the defect in the dipole's cell, on a finer mesh, in our DFT code, 2 runs (405 atoms): 28 to 29 s each on one H100.", "r²SCAN single point of the defect in the dipole's cell, with a search for lower electronic states, in our DFT code (405 atoms): 121 s on one H100.", "r²SCAN single point of the host alone in the dipole's cell, with a search for lower electronic states, in our DFT code (405 atoms): 117 s on one H200.", "RPBE single point of the defect in the dipole's cell, with a search for lower electronic states, in our DFT code (405 atoms): 66 s on one H100.", "RPBE single point of the host alone in the dipole's cell, with a search for lower electronic states, in our DFT code (405 atoms): 63 s on one H200.", "PBEsol relaxation of the host alone in the perfect supercell, with a search for lower electronic states, in our DFT code (216 atoms): 680 s on 16 vCPUs (AMD EPYC).", "PBEsol relaxation of the defect in the perfect supercell, with a search for lower electronic states, in our DFT code (216 atoms): 30 s on one H100.", "PBEsol single point of the host alone in the perfect supercell, on a finer mesh, in our DFT code (216 atoms): 20 s on one H200.", "PBEsol single point of the defect in the perfect supercell, on a finer mesh, in our DFT code (216 atoms): 20 s on one H100.", "r²SCAN single point of the defect in the perfect supercell, with a search for lower electronic states, in our DFT code (216 atoms): 44 s on one H100.", "r²SCAN single point of the host alone in the perfect supercell, with a search for lower electronic states, in our DFT code (216 atoms): 1,587 s on 16 vCPUs (AMD EPYC).", "RPBE single point of the defect in the perfect supercell, with a search for lower electronic states, in our DFT code (216 atoms): 24 s on one H100.", "RPBE single point of the host alone in the perfect supercell, with a search for lower electronic states, in our DFT code (216 atoms): 688 s on 16 vCPUs (AMD EPYC)."]}